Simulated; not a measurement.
{"property": "segregation of a dopant, solute or vacancy to a planar fault", "host": "Al3Sc", "host_structure": "L1₂", "fault": "antiphase boundary on (1 1 1), with a shift of 1/2[1 -1 0]", "guest": "Zr on a site of Sc", "series": ["Guests on sites of Sc at the antiphase boundary on (1 1 1), with a shift of 1/2[1 -1 0] in L1₂ Al3Sc"], "definition": "A segregation energy is that of the cell with the guest at a site, less that with it at the reference, 10.6 Å from the fault's middle. A negative one means that the fault binds the guest.", "method": "r²SCAN in our DFT code, with plane waves and PAW, in a fixed periodic cell of 120 sites, in which the faults lie 24 Å apart and the guest 10.0 Å from its images. The learned potential PET-MAD, which knows no charge, relaxed 15 starts, with the guest or its neighbours pushed off each site. r²SCAN relaxed every atom, from each ideal site, keeping each start's symmetry. The plane waves faded out smoothly about a cutoff of 330 eV, with Gaussian smearing of 0.2 eV, and energies are taken to zero width. It was relaxed on 3×3×1 k-points, and its energy is on 7×7×2. Our DFT code's search for lower electronic states ran on each final structure, on the coarser mesh, and included magnetic ones. PBEsol and RPBE repeated the main sites as single points on r²SCAN's structures, at 300 and 300 eV. The structures were scaled by 0.996 for PBEsol and 1.013 for RPBE, which brings the pure host to that functional's own volume. As one of a random few per cent, r²SCAN's single points were repeated in VASP 6.6.1, at 520 eV and from our DFT code's moments, on the coarser mesh and with our DFT code's change to the finer one added. There is no spin–orbit coupling, and no vibration or temperature. Neighbours are listed out to 3.53 Å, or to 1.22 times the nearest one's distance if that is more.", "known_errors": "These segregation energies haven't been checked against measurements. Wider or longer cells, or denser k-meshes, moved the energies of ten substitutional solutes in nonmagnetic elemental metals by 0.005 eV (5%) on average, and at most by 0.02. Larger cells weren't tried in compounds. A search with three times the starts and no symmetry changed one of 13 cases drawn at random, none of them an interstitial, by over 0.01 eV. That was Ni in TiN, by 0.06, which can leave its site in several directions. A metal's expansion is an estimate, corrected by the finer mesh's stress and a guessed stiffness, and can differ by 0.05 Å from its relaxed structure's.", "segregation_energy_on_the_site_nearest_the_fault's_middle_eV": {"r2SCAN": -0.067, "PBEsol": -0.071, "RPBE": -0.071, "r2SCAN in VASP": -0.066}, "agreement": "The methods agree on the sign. They span 0.005, or 7% of their mean size.", "sites": [{"height_ang": -1.25, "segregation_energy_eV": {"r2SCAN": -0.067, "PBEsol": -0.071, "RPBE": -0.071, "r2SCAN in VASP": -0.066}, "r2SCAN": {"without_the_guest": {"neighbours_ang": "1 Al at 2.818, 2 Al at 2.831, 4 Al at 2.893, 2 Al at 2.902, 2 Al at 3.035, 1 Sc at 3.129", "bader_charge_e": 1.25}, "neighbours_ang": "1 Al at 2.803, 2 Al at 2.827, 2 Al at 2.898, 4 Al at 2.904, 2 Al at 3.055, 1 Sc at 3.157", "move_off_the_site_ang": 0.03, "bader_charge_e": 0.8, "segregation_on_the_coarser_mesh_eV": -0.067}}, {"height_ang": -3.52, "segregation_energy_eV": {"r2SCAN": -0.032, "PBEsol": -0.036, "RPBE": -0.031, "r2SCAN in VASP": -0.03}, "r2SCAN": {"without_the_guest": {"neighbours_ang": "6 Al at 2.890, 3 Al at 2.907, 1 Al at 2.928, 2 Al at 2.985", "bader_charge_e": 1.28}, "neighbours_ang": "5 Al at 2.895, 4 Al at 2.899, 1 Al at 2.948, 2 Al at 3.001", "move_off_the_site_ang": 0.02, "bader_charge_e": 0.89, "segregation_on_the_coarser_mesh_eV": -0.036}}, {"height_ang": -5.89, "segregation_energy_eV": {"r2SCAN": 0.007}, "r2SCAN": {"without_the_guest": {"neighbours_ang": "1 Al at 2.880, 6 Al at 2.888, 2 Al at 2.891, 3 Al at 2.903", "bader_charge_e": 1.27}, "neighbours_ang": "1 Al at 2.885, 4 Al at 2.897, 4 Al at 2.902, 3 Al at 2.912", "move_off_the_site_ang": 0.0, "bader_charge_e": 0.87, "segregation_on_the_coarser_mesh_eV": 0.001}}, {"height_ang": -8.27, "segregation_energy_eV": {"r2SCAN": -0.011}, "r2SCAN": {"without_the_guest": {"neighbours_ang": "3 Al at 2.883, 6 Al at 2.890, 3 Al at 2.900", "bader_charge_e": 1.26}, "neighbours_ang": "3 Al at 2.891, 6 Al at 2.900, 1 Al at 2.905, 2 Al at 2.911", "move_off_the_site_ang": 0.01, "bader_charge_e": 0.84, "segregation_on_the_coarser_mesh_eV": -0.021}}, {"height_ang": -10.63, "role": "the reference", "stands_at_eV": 0.0, "r2SCAN": {"without_the_guest": {"neighbours_ang": "9 Al at 2.890, 3 Al at 2.895", "bader_charge_e": 1.26}, "neighbours_ang": "9 Al at 2.899, 3 Al at 2.906", "move_off_the_site_ang": 0.0, "bader_charge_e": 0.85}}], "change_in_the_fault's_energy_for_each_percent_of_those_sites_mJ_per_m2": {"about": "It's an estimate for dilute guests spread at random, with no segregation. One part sums the energies on the 6 atomic planes of Sc nearest the fault, and is uncertain by about 0.4, from the reference alone. The other is from the fault's own stress, as each per cent changes the lattice by −0.002%, taken as alike along all axes.", "r2SCAN": -1.0, "its_parts": {"from_the_sites": -1.0, "from_the_lattice": 0.0}}, "relaxation_volume_at_the_reference_from_the_cell's_pressure_r2SCAN_ang3": -0.3, "clean_fault_r2SCAN": {"energy_mJ_per_m2": 603, "expansion_along_the_normal_ang": 0.19, "volume_for_each_site_ang3": 17.22}, "perfect_crystal_r2SCAN": {"space_group": "Pm-3m (221)", "unstrained_cell_to_which_the_indices_refer": {"a_ang": 4.087, "b_ang": 4.087, "c_ang": 4.087, "alpha": 90.0, "beta": 90.0, "gamma": 90.0}, "bulk_modulus_at_fixed_shape_and_sites_GPa": 94}, "structures_r2SCAN": {"about": "The atoms are those nearest the guest, in Å from it, with z along the fault's normal.", "cell_ang": [[8.669, -5.005, 0.0], [0.0, 10.01, 0.0], [-1.324, -0.765, 23.814]], "at_a_height_of_-1.25_ang": ["Zr 0.000 0.000 0.000", "Al 1.443 0.833 -2.254", "Al -1.477 0.832 -2.262", "Al -0.018 -1.695 -2.262", "Al 1.438 -2.509 0.185", "Al -1.454 2.500 0.185", "Al -1.442 -2.509 0.238", "Al -2.893 0.006 0.238", "Al 2.895 0.004 0.241", "Al 1.451 2.505 0.241", "Al 1.517 -0.782 2.533", "Al 0.081 1.704 2.533", "Sc -1.366 -0.789 2.734", "Sc 2.868 -1.675 -2.238", "Sc -0.017 3.322 -2.238", "Sc -2.899 -1.674 -2.231", "Al 0.083 -3.295 2.603", "Al -2.812 1.720 2.603", "Al 2.987 1.725 2.605", "Al 1.421 -0.846 -4.620", "Al -0.023 1.653 -4.620", "Al -1.458 -0.842 -4.617", "Al 4.312 0.829 -2.240", "Al 2.874 3.320 -2.240", "Al -2.914 3.319 -2.241", "Al 1.417 -4.183 -2.241", "Al -4.337 2.506 0.234", "Al 0.002 -5.009 0.234", "Al -4.342 -2.507 0.181", "Al -2.809 -3.296 2.543"], "at_the_reference": ["Zr 0.000 0.000 0.000", "Al 1.450 2.511 0.005", "Al 2.899 0.001 0.005", "Al 1.451 0.838 -2.366", "Al 0.001 -1.675 -2.366", "Al -1.450 0.838 -2.366", "Al -1.450 -2.511 0.006", "Al 1.450 -2.511 0.006", "Al -2.900 0.000 0.006", "Al -1.450 2.511 0.006", "Al -1.449 -0.837 2.375", "Al 1.444 -0.837 2.379", "Al -0.002 1.669 2.379", "Sc 2.884 1.665 2.356", "Sc -2.886 -1.666 -2.356", "Sc 2.887 -1.667 -2.356", "Sc 0.000 3.334 -2.356", "Sc -0.003 -3.335 2.355", "Sc -2.890 1.665 2.355", "Al -4.335 -2.503 0.006", "Al 4.335 0.839 -2.358", "Al 2.894 3.335 -2.358", "Al 0.000 -5.005 0.006", "Al 1.442 -4.173 -2.358", "Al -4.335 2.503 0.006", "Al -2.893 3.335 -2.358", "Al -1.444 -0.834 -4.727", "Al -1.447 4.174 2.371", "Al 2.891 -3.340 2.371", "Al -2.896 -3.339 2.370"]}, "run_times": ["r²SCAN relaxation of the perfect crystal, in our DFT code (4 atoms): 14 s on 8 vCPUs (AMD EPYC).", "a search of a boundary's structures on the learned potential PET-MAD (40 atoms): 36 s on 16 vCPUs (Intel Xeon).", "r²SCAN relaxation of a fault, with single points of it and of the perfect crystal, in our DFT code (40 atoms): 307 s on 16 vCPUs (AMD EPYC).", "a search of a guest's sites and forms on the learned potential PET-MAD (120 atoms): 43 s on 16 vCPUs (Intel Xeon).", "r²SCAN runs of the wide cell without a guest, in our DFT code, 2 runs (120 atoms): 229 to 313 s each on 16 vCPUs (Intel Xeon).", "r²SCAN relaxation and single point of a guest at one site, in our DFT code, 5 runs (120 atoms): 307 to 694 s each on 16 vCPUs (AMD EPYC, AMD EPYC 9755, Intel Xeon).", "PBEsol search for the perfect crystal's volume, in our DFT code (4 atoms): 5 s on 8 vCPUs (AMD EPYC).", "PBEsol single points on r²SCAN's structures, in our DFT code, 3 runs (120 atoms): 166 to 1,329 s each on 16 vCPUs (AMD EPYC, Intel Xeon).", "RPBE search for the perfect crystal's volume, in our DFT code (4 atoms): 6 s on 8 vCPUs (AMD EPYC).", "RPBE single points on r²SCAN's structures, in our DFT code, 3 runs (120 atoms): 204 to 342 s each on 16 vCPUs (Intel Xeon, Intel Xeon 6975P-C)."]}